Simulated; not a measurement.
{"material": "P2₁/c ZrO₂(11-1) on P2₁2₁2₁ Rb₂S₅(001)", "family": "junctions of semiconductors and insulators", "design": {"substrate": "Rb2S5", "film": "ZrO2", "fit": 1}, "method": "One abrupt interface between two stoichiometric slabs in vacuum, at 0 K, with the film strained to the substrate. Indices are on the axes of each space group's standard setting. Each crystal was relaxed beforehand in r²SCAN+rVV10 in VASP. The learned potential PET-MAD ranked its faces and endings, and with D3 chose the arrangement, and but for magnetic metals and some other magnets set the film's thinning and inner displacements and each slab's far face, which DFT holds as they are. r²SCAN+rVV10 in our DFT code (PAW, 480 eV, dipole correction) relaxed up to 6 Å on each side of the interface, and the same atoms of each slab alone, for up to three pairs of endings. The values are those of the pair with the highest work of separation less the cost of its two cuts, which is the potential's less what the bare slabs gain in DFT. Band edges are those of the unstrained bulk crystals in HSE06, plus any spin–orbit shift from r²SCAN in VASP, lined up by the atoms' potentials in each slab's middle, and followed to the interface along any field there.", "check_against_measurements": {"summary": "The valence offsets were compared with published measurements on 103 pairs, whatever face was measured, and the conduction offsets on 40, many of them derived from measured gaps. They were 0.91 and 0.93 eV off (root mean square). Half of the valence offsets were within 0.38 eV, but 19 missed by over 1 eV, and the worst by 3.9 eV. Sorted afterwards, those with a face that is said to be made neutral by a partly filled plane, or with a warning of a field, did no better than predicting no change, and those with a gap of over 6 eV were about 1.2 eV off. The work and the dipole are unchecked. About a fifth of the library was added after this comparison: most of its magnets, ordered alloys and semimetals, every crystal of over 24 atoms, and those with Pr, Nd or a noble gas.", "properties": {"valence offset": {"bar": "missed, with a mean error in a change of 0.92 eV, against a bar of 0.35 and 1.76 for predicting no change", "least_change_taken_as_resolved": "0.95 eV"}, "conduction offset": {"bar": "missed, with a mean error in a change of 0.70 eV, against a bar of 0.35 and 1.42 for predicting no change", "least_change_taken_as_resolved": "0.95 eV"}}}, "warnings": ["Only those faces of Rb₂S₅ that have small cells were tried, so it may have one of lower energy.", "Nothing tests how far the two crystals would react in time, or whether this interface could be grown. Other faces, endings or oxygen contents can give very different values."], "substrate": {"formula": "Rb2S5", "space_group": "P2_12_12_1", "lattice_lengths_A": [6.56, 6.819, 17.492], "face": "(001)", "cells_in_the_ending": 1, "outer_planes_before_relaxing": "S, RbS₂ at 0.7 Å, S at 1.2 Å, RbS at 3.1 Å", "on_the_relaxed_bare_face": "each element's outermost atom lies at a depth of 0.0 Å for S and 0.5 Å for Rb", "hse06_gap_eV": 2.76, "r2scan_rvv10_gap_without_spin_orbit_coupling_eV": 1.99, "spin_orbit_coupling_included": true, "bare_ionisation_energy_eV": 5.16, "bare_electron_affinity_eV": 2.4}, "film": {"formula": "ZrO2", "space_group": "P2_1/c", "lattice_lengths_A": [5.141, 5.22, 5.318], "face": "(11-1)", "cells_in_the_ending": 1, "outer_planes_before_relaxing": "O, O₂ at 0.5 Å, Zr₂O at 1.0 Å, Zr₂O at 1.4 Å", "on_the_relaxed_bare_face": "each element's outermost atom lies at a depth of 0.0 Å for O and 0.9 Å for Zr", "note": "The lattice lengths are the unstrained crystal's, and the bare levels the strained film's.", "hse06_gap_eV": 5.2, "r2scan_rvv10_gap_without_spin_orbit_coupling_eV": 4.13, "spin_orbit_coupling_included": true, "bare_ionisation_energy_eV": 7.84, "bare_electron_affinity_eV": 2.64}, "fit": "2 cells of ZrO₂(11-1) on 2 of Rb₂S₅(001), with [101] along [010], in 89.5 Å² and 228 atoms; the film is strained by +1.4% and −0.8% in the plane and +0.1% along its normal", "values": {"valence_offset_eV": -1.44, "conduction_offset_eV": 1.0, "work_of_separation_J_per_m2": 0.5, "shortest_distance_across_A": 2.65, "interface_dipole_eV": 1.24, "alignment": "straddling (type I), with the lower conduction edge in Rb₂S₅ and the higher valence edge in Rb₂S₅"}, "standard_errors": {}, "definitions": {"valence_offset_eV": "The film's valence edge less the substrate's.", "conduction_offset_eV": "The film's conduction edge less the substrate's.", "work_of_separation_J_per_m2": "The energy to part the interface into two relaxed slabs, with the film still strained.", "shortest_distance_across_A": "The shortest distance between an atom of the substrate and one of the film.", "interface_dipole_eV": "How far joining raises the film's levels against the substrate's, from where a common vacuum level puts them."}, "search": ["the learned potential PET-MAD, with D3's dispersion, relaxed 32 placings, and has a work of separation of 0.52 J/m² for this one", "Rb₂S₅ ends, before relaxing and in one cell of its face, in S, RbS₂ at 0.7 Å, S at 1.2 Å, RbS at 3.1 Å", "ZrO₂ ends, before relaxing and in one cell of its face, in O, O₂ at 0.5 Å, Zr₂O at 1.0 Å, Zr₂O at 1.4 Å"], "other_endings": [], "bonding": "shortest distance across 2.65 Å (O–Rb, the film's atom first); contacts within 1.17 times their covalent radii and 0.7 Å of both atoms' shortest: O–Rb 3.4 per nm² at 2.65–3.25 Å, Zr–S 3.4 per nm² at 2.99–3.25 Å", "structure": {"cell_A": [[0.0, 6.819, 0.0], [-13.12, 0.0, 0.0], [0.0, 0.0, 57.6]], "symbols": "S Rb S S S S Rb Rb S S S S Rb S S Rb S S S S Rb Rb S S S S Rb S S Rb S S S S Rb Rb S S S S Rb S S Rb S S S S Rb Rb S S S S Rb S S Rb S S S S Rb Rb S S S S Rb S S Rb S S S S Rb Rb S S S S Rb S O O O Zr O Zr Zr O Zr O O O O O O Zr O Zr Zr O Zr O O O O O O Zr O Zr Zr O Zr O O O O O O Zr O Zr Zr O Zr O O O O O O Zr O Zr Zr O Zr O O O O O O Zr O Zr Zr O Zr O O O O O O Zr O Zr Zr O Zr O O O O O O Zr O Zr Zr O Zr O O O O O O Zr O Zr Zr O Zr O O O O O O Zr O Zr Zr O Zr O O O O O O Zr O Zr Zr O Zr O O O O O O Zr O Zr Zr O Zr O O O", "substrate_atoms": 84, "positions_from_the_learned_potential_A": [[-0.42, 2.66, 6.71], [-3.72, 5.05, 7.27], [-3.61, 1.65, 7.28], [-1.64, 1.19, 7.51], [-0.42, 4.34, 7.98], [-5.9, 4.0, 9.69], [-5.78, 0.57, 9.85], [-2.5, 2.84, 10.37], [-2.66, 6.25, 10.57], [-3.73, 5.95, 12.29], [-4.87, 2.27, 12.74], [-0.28, 1.7, 12.84], [-0.5, 5.13, 12.97], [-3.64, 0.79, 13.54], [-2.92, 4.2, 15.45], [-6.06, 1.72, 16.02], [-6.28, 5.11, 16.15], [-1.69, 5.68, 16.24], [-2.83, 2.54, 16.69], [-3.88, 2.86, 18.42], [-4.06, 6.27, 18.61], [-0.78, 3.96, 19.12], [-0.6, 0.55, 19.31], [-6.11, 0.87, 21.04], [-4.97, 4.55, 21.49], [-3.0, 5.11, 21.58], [-2.78, 1.69, 21.71], [-6.2, 6.03, 22.28], [-0.36, 2.62, 24.19], [-3.78, 5.1, 24.76], [-3.56, 1.7, 24.89], [-1.59, 1.14, 24.99], [-0.45, 4.28, 25.44], [-5.95, 4.0, 27.18], [-5.74, 0.64, 27.2], [-2.57, 2.86, 27.91], [-2.6, 6.29, 27.92], [-3.83, 6.03, 29.52], [-4.61, 2.5, 30.75], [-0.38, 1.2, 30.5], [-0.57, 4.71, 30.53], [-3.61, 0.64, 31.01], [-6.98, 2.66, 6.71], [-10.28, 5.05, 7.27], [-10.17, 1.65, 7.28], [-8.2, 1.19, 7.51], [-6.98, 4.34, 7.98], [-12.46, 4.0, 9.69], [-12.34, 0.57, 9.85], [-9.06, 2.84, 10.37], [-9.22, 6.25, 10.57], [-10.29, 5.95, 12.29], [-11.43, 2.27, 12.74], [-6.84, 1.7, 12.84], [-7.06, 5.13, 12.97], [-10.2, 0.79, 13.54], [-9.48, 4.2, 15.45], [-12.62, 1.72, 16.02], [-12.84, 5.11, 16.15], [-8.25, 5.68, 16.24], [-9.39, 2.54, 16.69], [-10.44, 2.86, 18.42], [-10.62, 6.27, 18.61], [-7.34, 3.96, 19.12], [-7.16, 0.55, 19.31], [-12.67, 0.87, 21.04], [-11.53, 4.55, 21.49], [-9.56, 5.11, 21.58], [-9.34, 1.69, 21.71], [-12.76, 6.03, 22.28], [-6.92, 2.62, 24.19], [-10.34, 5.1, 24.76], [-10.12, 1.7, 24.89], [-8.15, 1.14, 24.99], [-7.01, 4.28, 25.44], [-12.54, 3.91, 27.18], [-12.4, 0.48, 27.38], [-9.09, 2.86, 27.99], [-9.28, 6.28, 27.99], [-10.28, 5.65, 29.67], [-11.56, 1.83, 30.38], [-6.64, 2.36, 30.89], [-6.91, 5.75, 30.22], [-10.27, 0.36, 31.08], [-6.55, 2.23, 50.89], [-5.69, 6.0, 50.44], [-8.93, 4.03, 50.35], [-6.66, 3.99, 50.0], [-4.55, 3.8, 49.94], [-10.3, 2.41, 49.72], [-9.6, 5.85, 49.45], [-8.71, 0.98, 49.75], [-6.65, 0.82, 49.47], [-4.5, 1.01, 48.93], [-7.63, 5.66, 48.76], [-6.81, 2.8, 48.4], [-10.58, 2.19, 47.75], [-9.86, 6.16, 47.37], [-6.46, 0.59, 47.18], [-10.82, 4.18, 46.83], [-8.77, 3.95, 46.66], [-7.81, 5.9, 46.59], [-7.21, 2.59, 46.41], [-6.27, 4.54, 46.3], [-10.81, 0.88, 46.14], [-8.61, 1.1, 45.8], [-5.18, 2.32, 45.64], [-10.97, 2.86, 45.26], [-8.22, 5.71, 44.56], [-7.44, 2.85, 44.18], [-10.59, 0.66, 44.01], [-8.38, 0.87, 43.67], [-6.34, 0.63, 43.5], [-5.44, 2.57, 43.4], [-4.77, 6.09, 43.26], [-10.43, 4.62, 43.16], [-8.39, 4.38, 42.99], [-6.18, 4.6, 42.64], [-9.33, 2.4, 42.48], [-8.56, 6.35, 42.09], [-5.8, 2.39, 41.4], [-5.02, 6.34, 41.01], [-8.17, 4.15, 40.84], [-5.96, 4.36, 40.5], [-10.49, 0.71, 40.33], [-9.58, 2.65, 40.23], [-8.92, 6.18, 40.09], [-8.01, 1.3, 39.99], [-5.98, 1.06, 39.82], [-10.33, 4.68, 39.48], [-6.91, 5.9, 39.31], [-6.14, 3.03, 38.92], [-9.95, 2.48, 38.23], [-9.18, 6.42, 37.85], [-5.75, 0.83, 37.68], [-10.11, 4.45, 37.35], [-8.09, 4.2, 37.15], [-7.15, 6.15, 37.09], [-6.53, 2.84, 36.9], [-5.6, 4.79, 36.85], [-10.1, 1.14, 36.66], [-7.89, 1.34, 36.31], [-4.51, 2.58, 36.1], [-10.39, 3.13, 35.76], [-7.52, 5.95, 35.1], [-6.71, 3.08, 34.71], [-9.83, 0.9, 34.57], [-7.68, 1.08, 34.01], [-5.62, 0.93, 33.79], [-4.74, 2.88, 33.95], [-10.64, 2.96, 33.8], [-9.77, 4.94, 33.69], [-7.69, 4.68, 33.57], [-5.43, 4.78, 33.14], [-8.71, 2.72, 33.09], [-7.79, 6.44, 32.61], [-13.11, 5.64, 50.89], [-12.25, 2.59, 50.44], [-2.37, 0.62, 50.35], [-0.1, 0.58, 50.0], [-11.11, 0.39, 49.94], [-3.74, 5.82, 49.72], [-3.04, 2.44, 49.45], [-2.15, 4.39, 49.75], [-0.09, 4.23, 49.47], [-11.06, 4.42, 48.93], [-1.06, 2.25, 48.76], [-0.25, 6.21, 48.4], [-4.02, 5.6, 47.75], [-3.3, 2.76, 47.37], [-13.02, 4.0, 47.18], [-4.26, 0.77, 46.83], [-2.21, 0.54, 46.66], [-1.25, 2.49, 46.59], [-0.65, 6.0, 46.41], [-12.83, 1.13, 46.3], [-4.25, 4.29, 46.14], [-2.05, 4.51, 45.8], [-11.74, 5.73, 45.64], [-4.41, 6.27, 45.26], [-1.66, 2.31, 44.56], [-0.88, 6.26, 44.18], [-4.03, 4.06, 44.01], [-1.82, 4.28, 43.67], [-12.9, 4.04, 43.5], [-12.0, 5.98, 43.4], [-11.33, 2.68, 43.26], [-3.87, 1.21, 43.16], [-1.83, 0.97, 42.99], [-12.74, 1.19, 42.64], [-2.77, 5.81, 42.48], [-2.0, 2.94, 42.09], [-12.36, 5.8, 41.4], [-11.58, 2.93, 41.01], [-1.61, 0.74, 40.84], [-12.52, 0.95, 40.5], [-3.92, 4.12, 40.33], [-3.02, 6.06, 40.23], [-2.36, 2.77, 40.09], [-1.45, 4.71, 39.99], [-12.54, 4.47, 39.82], [-3.77, 1.27, 39.48], [-0.35, 2.49, 39.31], [-12.7, 6.44, 38.92], [-3.39, 5.89, 38.23], [-2.62, 3.0, 37.84], [-12.31, 4.24, 37.68], [-3.55, 1.04, 37.33], [-1.52, 0.8, 37.16], [-0.59, 2.73, 37.06], [-13.1, 6.26, 36.92], [-12.14, 1.37, 36.86], [-3.56, 4.55, 36.66], [-1.35, 4.74, 36.33], [-11.06, 5.98, 36.12], [-3.78, 6.53, 35.75], [-0.86, 2.57, 35.05], [-0.16, 6.47, 34.75], [-3.3, 4.33, 34.56], [-1.13, 4.55, 34.12], [-12.21, 4.44, 33.54], [-11.31, 6.32, 34.03], [-4.03, 6.33, 33.77], [-3.18, 1.52, 33.71], [-1.1, 1.39, 33.39], [-12.02, 1.4, 33.3], [-2.05, 6.13, 33.04], [-1.36, 3.21, 32.63]], "relaxed_positions_A": [[-0.42, 2.66, 6.71], [-3.72, 5.05, 7.27], [-3.61, 1.65, 7.28], [-1.64, 1.19, 7.51], [-0.42, 4.34, 7.98], [-5.9, 4.0, 9.69], [-5.78, 0.57, 9.85], [-2.5, 2.84, 10.37], [-2.66, 6.25, 10.57], [-3.73, 5.95, 12.29], [-4.87, 2.27, 12.74], [-0.28, 1.7, 12.84], [-0.5, 5.13, 12.97], [-3.64, 0.79, 13.54], [-2.92, 4.2, 15.45], [-6.06, 1.72, 16.02], [-6.28, 5.11, 16.15], [-1.69, 5.68, 16.24], [-2.83, 2.54, 16.69], [-3.88, 2.86, 18.42], [-4.06, 6.27, 18.61], [-0.78, 3.96, 19.12], [-0.6, 0.55, 19.31], [-6.11, 0.87, 21.04], [-4.97, 4.55, 21.49], [-3.0, 5.11, 21.58], [-2.78, 1.69, 21.71], [-6.2, 6.03, 22.28], [-0.36, 2.62, 24.19], [-3.78, 5.1, 24.76], [-3.56, 1.7, 24.89], [-1.59, 1.14, 24.99], [-0.45, 4.28, 25.44], [-5.97, 4.0, 27.18], [-5.72, 0.65, 27.27], [-2.54, 2.87, 27.87], [-2.61, 6.31, 27.87], [-3.76, 5.93, 29.51], [-4.64, 2.41, 30.55], [-0.35, 1.19, 30.49], [-0.58, 4.71, 30.52], [-3.63, 0.61, 30.97], [-6.98, 2.66, 6.71], [-10.28, 5.05, 7.27], [-10.17, 1.65, 7.28], [-8.2, 1.19, 7.51], [-6.98, 4.34, 7.98], [-12.46, 4.0, 9.69], [-12.34, 0.57, 9.85], [-9.06, 2.84, 10.37], [-9.22, 6.25, 10.57], [-10.29, 5.95, 12.29], [-11.43, 2.27, 12.74], [-6.84, 1.7, 12.84], [-7.06, 5.13, 12.97], [-10.2, 0.79, 13.54], [-9.48, 4.2, 15.45], [-12.62, 1.72, 16.02], [-12.84, 5.11, 16.15], [-8.25, 5.68, 16.24], [-9.39, 2.54, 16.69], [-10.44, 2.86, 18.42], [-10.62, 6.27, 18.61], [-7.34, 3.96, 19.12], [-7.16, 0.55, 19.31], [-12.67, 0.87, 21.04], [-11.53, 4.55, 21.49], [-9.56, 5.11, 21.58], [-9.34, 1.69, 21.71], [-12.76, 6.03, 22.28], [-6.92, 2.62, 24.19], [-10.34, 5.1, 24.76], [-10.12, 1.7, 24.89], [-8.15, 1.14, 24.99], [-7.01, 4.28, 25.44], [-12.55, 3.9, 27.19], [-12.39, 0.47, 27.39], [-9.07, 2.85, 28.0], [-9.27, 6.28, 27.98], [-10.26, 5.66, 29.67], [-11.54, 1.84, 30.39], [-6.67, 2.3, 30.76], [-6.89, 5.71, 30.22], [-10.24, 0.37, 31.08], [-6.56, 2.24, 50.89], [-5.7, 6.01, 50.44], [-8.94, 4.04, 50.35], [-6.67, 4.0, 50.0], [-4.55, 3.81, 49.93], [-10.31, 2.41, 49.72], [-9.61, 5.86, 49.45], [-8.72, 0.99, 49.74], [-6.66, 0.83, 49.47], [-4.51, 1.02, 48.93], [-7.63, 5.67, 48.75], [-6.82, 2.81, 48.4], [-10.59, 2.2, 47.75], [-9.87, 6.17, 47.36], [-6.47, 0.6, 47.17], [-10.83, 4.19, 46.82], [-8.78, 3.96, 46.66], [-7.82, 5.91, 46.58], [-7.22, 2.6, 46.41], [-6.28, 4.55, 46.29], [-10.82, 0.89, 46.14], [-8.62, 1.1, 45.8], [-5.19, 2.32, 45.64], [-10.98, 2.86, 45.26], [-8.23, 5.72, 44.56], [-7.45, 2.86, 44.18], [-10.6, 0.66, 44.01], [-8.39, 0.87, 43.66], [-6.35, 0.63, 43.5], [-5.44, 2.57, 43.4], [-4.78, 6.1, 43.25], [-10.44, 4.63, 43.16], [-8.4, 4.39, 42.99], [-6.19, 4.6, 42.64], [-9.34, 2.41, 42.47], [-8.57, 6.36, 42.09], [-5.81, 2.4, 41.39], [-5.03, 6.35, 41.01], [-8.18, 4.16, 40.84], [-5.97, 4.37, 40.5], [-10.49, 0.72, 40.33], [-9.59, 2.66, 40.23], [-8.93, 6.19, 40.09], [-8.02, 1.31, 39.99], [-5.99, 1.07, 39.82], [-10.34, 4.69, 39.47], [-6.92, 5.91, 39.3], [-6.15, 3.04, 38.92], [-9.96, 2.49, 38.23], [-9.19, 6.42, 37.85], [-5.75, 0.84, 37.68], [-10.12, 4.46, 37.35], [-8.1, 4.2, 37.15], [-7.16, 6.16, 37.08], [-6.54, 2.85, 36.9], [-5.6, 4.8, 36.84], [-10.1, 1.15, 36.66], [-7.9, 1.34, 36.31], [-4.5, 2.59, 36.1], [-10.39, 3.15, 35.75], [-7.51, 5.96, 35.1], [-6.72, 3.08, 34.71], [-9.84, 0.92, 34.55], [-7.69, 1.08, 34.0], [-5.62, 0.93, 33.78], [-4.74, 2.88, 33.97], [-10.64, 2.96, 33.78], [-9.77, 4.94, 33.69], [-7.7, 4.68, 33.57], [-5.44, 4.75, 33.13], [-8.71, 2.73, 33.08], [-7.8, 6.45, 32.6], [-13.12, 5.65, 50.89], [-12.26, 2.6, 50.44], [-2.38, 0.63, 50.35], [-0.11, 0.59, 50.0], [-11.12, 0.4, 49.93], [-3.75, 5.82, 49.72], [-3.05, 2.45, 49.45], [-2.16, 4.4, 49.74], [-0.1, 4.24, 49.47], [-11.07, 4.43, 48.93], [-1.07, 2.26, 48.75], [-0.26, 6.22, 48.4], [-4.03, 5.61, 47.75], [-3.31, 2.76, 47.36], [-13.03, 4.01, 47.17], [-4.27, 0.78, 46.82], [-2.22, 0.55, 46.66], [-1.26, 2.5, 46.58], [-0.66, 6.01, 46.41], [-12.84, 1.14, 46.29], [-4.26, 4.3, 46.14], [-2.06, 4.51, 45.8], [-11.75, 5.73, 45.64], [-4.42, 6.27, 45.26], [-1.67, 2.31, 44.56], [-0.89, 6.26, 44.18], [-4.04, 4.07, 44.01], [-1.83, 4.28, 43.66], [-12.91, 4.04, 43.5], [-12.01, 5.98, 43.4], [-11.34, 2.69, 43.25], [-3.88, 1.22, 43.16], [-1.84, 0.98, 42.99], [-12.75, 1.19, 42.64], [-2.78, 5.82, 42.47], [-2.01, 2.95, 42.09], [-12.37, 5.81, 41.39], [-11.59, 2.94, 41.01], [-1.62, 0.75, 40.84], [-12.53, 0.96, 40.5], [-3.93, 4.13, 40.33], [-3.03, 6.07, 40.23], [-2.37, 2.78, 40.09], [-1.46, 4.72, 39.99], [-12.55, 4.48, 39.82], [-3.78, 1.28, 39.47], [-0.36, 2.5, 39.3], [-12.71, 6.45, 38.92], [-3.4, 5.9, 38.23], [-2.63, 3.01, 37.84], [-12.32, 4.25, 37.67], [-3.56, 1.05, 37.33], [-1.53, 0.8, 37.15], [-0.6, 2.74, 37.06], [-13.1, 6.27, 36.91], [-12.15, 1.38, 36.86], [-3.56, 4.57, 36.66], [-1.36, 4.75, 36.34], [-11.05, 5.99, 36.11], [-3.79, 6.54, 35.74], [-0.86, 2.58, 35.05], [-0.16, 6.47, 34.75], [-3.31, 4.34, 34.55], [-1.14, 4.55, 34.12], [-12.21, 4.44, 33.53], [-11.31, 6.32, 34.02], [-4.03, 6.34, 33.75], [-3.2, 1.53, 33.67], [-1.1, 1.39, 33.38], [-12.03, 1.4, 33.3], [-2.05, 6.15, 33.04], [-1.37, 3.22, 32.63]], "largest_force_eV_per_A": 0.044}, "run_times": ["structure search with the learned potential PET-MAD and D3 (228 atoms): 783 s on 16 vCPUs (AMD EPYC).", "r²SCAN+rVV10 potentials and edges of a bulk crystal in our DFT code, 2 runs (12 to 28 atoms): 6 to 16 s each on 16 vCPUs (AMD EPYC).", "HSE06 band edges of a bulk crystal in our DFT code (28 atoms): 35 s on 60 vCPUs (Intel Xeon).", "HSE06 band edges of a bulk crystal in our DFT code (12 atoms): 7 s on 16 vCPUs (AMD EPYC).", "r²SCAN+rVV10 relaxation of a slab in our DFT code, 3 runs (84 to 228 atoms): 174 to 1,405 s each on 16 vCPUs (AMD EPYC, Intel Xeon).", "r²SCAN+rVV10 single point of a slab in our DFT code, 3 runs (84 to 228 atoms): 146 to 429 s each on 16 vCPUs (AMD EPYC, Intel Xeon)."]}